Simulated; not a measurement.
{"material": "R-3m Bi(01-12) on P6₃/mmc BaAgSb(10-10)", "family": "metals on semiconductors and insulators", "design": {"substrate": "BaAgSb", "film": "Bi", "fit": 1}, "method": "One abrupt interface between two stoichiometric slabs in vacuum, at 0 K, with the film strained to the substrate. Indices are on the axes of each space group's standard setting. Each crystal was relaxed beforehand in r²SCAN+rVV10 in VASP. The learned potential PET-MAD ranked its faces and endings, and with D3 chose the arrangement, and but for magnetic metals and some other magnets set the film's thinning and inner displacements and each slab's far face, which DFT holds as they are. r²SCAN+rVV10 in our DFT code (PAW, 480 eV, dipole correction) relaxed up to 6 Å on each side of the interface, and the same atoms of each slab alone, for up to three pairs of endings. The values are those of the pair with the highest work of separation less the cost of its two cuts, which is the potential's less what the bare slabs gain in DFT. Band edges are those of the unstrained bulk crystals in HSE06, plus any spin–orbit shift from r²SCAN in VASP, lined up by the atoms' potentials in each slab's middle, and followed to the interface along any field there.", "check_against_measurements": {"summary": "The barriers were compared with published measurements on 249 pairs, whatever face was measured and with a pair's two barriers related by its measured gap, and were 0.45 eV off for electrons and 0.53 for holes (root mean square), with the largest misses on wide gaps. Their differences between two substrates under one metal beat predicting none, though for electrons only narrowly without the gaps of over 5 eV, but those between two metals on one substrate didn't: they were 0.44 eV off against 0.38, though 70% of those measured at 0.2 eV or more had the right sign. The works were compared with those of 62 pairs, mostly from liquid drops on ceramics or glass and then raised by 28% (the median by which the solid metals' calculated surface energies exceed their liquids' measured surface tensions), and were 0.76 J/m² too high on average, most of all on nitrides, SiC and diamond, and their differences were worse than predicting none (1.04 against 0.54 J/m²). The dipole is unchecked. Where two metals' barriers were calculated to differ by 0.65 eV or more, the measured difference was typically a third of that, so a ranking of metals is the calculation's, and may not hold in real contacts. The 25 electron barriers that were calculated at 0.6 eV or less, with 1.5 eV or more for holes, were 0.5 eV too low on average. About a fifth of the library was added after this comparison: most of its magnets, ordered alloys and semimetals, every crystal of over 24 atoms, and those with Pr, Nd or a noble gas. Eleven electron barriers with those metals, seven of them Cr's, were then 0.77 eV off, or 0.43 without Cr on BN, which was 2.2 eV too low. Three more were stopped unfinished.", "properties": {"electron barrier": {"bar": "missed, with an error in a change of substrate of 0.63 eV, against a bar of 0.40 and 1.31 for predicting no change", "least_change_taken_as_resolved": "0.65 eV"}, "hole barrier": {"bar": "missed, with an error in a change of substrate of 0.80 eV, against a bar of 0.40 and 1.71 for predicting no change", "least_change_taken_as_resolved": "0.8 eV"}}, "failed": {"a barrier's change between two metals on one substrate": "an error of 0.44 eV, against a bar of 0.40 and 0.38 for predicting no change", "work of separation": "an error in a change of 1.04 J/m², against a bar of 0.45 and 0.54 for predicting no change"}}, "known_limit": "Against measurements of liquid metals on crystals with a gap, this method's works of separation did worse than predicting no change. They are those of ideal, clean faces, and can be many times the measured ones, above all on diamond, SiC and nitrides.", "warnings": ["So thin a slab of Bi(01-12) tends to pair its four planes into two bilayers, and then lacks the bulk's interior.", "Nothing tests how far the two crystals would react in time, or whether this interface could be grown. Other faces, endings or oxygen contents can give very different values."], "caution": "Some of these results are doubtful; see the notes after them.", "substrate": {"formula": "BaAgSb", "space_group": "P6_3/mmc", "lattice_lengths_A": [4.844, 4.844, 9.208], "face": "(10-10)", "cells_in_the_ending": 1, "outer_planes_before_relaxing": "Ag, Sb at 1.4 Å, Ba₂ at 2.8 Å", "on_the_relaxed_bare_face": "each element's outermost atom lies at a depth of 0.0 Å for Ag, 1.0 Å for Sb and 2.5 Å for Ba", "hse06_gap_eV": 0.35, "r2scan_rvv10_gap_without_spin_orbit_coupling_eV": 0.26, "spin_orbit_coupling_included": true, "bare_ionisation_energy_eV": 3.44, "bare_electron_affinity_eV": 3.08}, "film": {"formula": "Bi", "space_group": "R-3m", "lattice_lengths_A": [4.524, 4.524, 12.052], "face": "(01-12)", "cells_in_the_ending": 1, "outer_planes_before_relaxing": "Bi₂, Bi₂ at 3.4 Å", "note": "The lattice lengths are the unstrained crystal's, and the bare levels the strained film's.", "bare_work_function_eV": 4.07}, "fit": "2 cells of Bi(01-12) on 1 of BaAgSb(10-10), with [01-1-1] along [1-210], in 44.6 Å² and 52 atoms; the film is strained by +1.8% and +1.1% in the plane and −0.4% along its normal", "values": {"electron_barrier_eV": 0.58, "hole_barrier_eV": -0.23, "work_of_separation_J_per_m2": 0.55, "shortest_distance_across_A": 2.94, "interface_dipole_eV": 0.4}, "standard_errors": {"electron_barrier_eV": 0.23, "hole_barrier_eV": 0.23, "interface_dipole_eV": 0.23}, "definitions": {"electron_barrier_eV": "The substrate's conduction edge less the Fermi level.", "hole_barrier_eV": "The Fermi level less the substrate's valence edge.", "work_of_separation_J_per_m2": "The energy to part the interface into two relaxed slabs, with the film still strained.", "shortest_distance_across_A": "The shortest distance between an atom of the substrate and one of the film.", "interface_dipole_eV": "How far joining raises the film's levels against the substrate's, from where a common vacuum level puts them.", "standard_errors": "Rough allowances for tied endings, a field in a slab, charge in r²SCAN's bands or a semimetal's gap on the k-mesh. They aren't statistical, and leave out the method's own error."}, "search": ["the learned potential PET-MAD, with D3's dispersion, relaxed 32 placings, and has a work of separation of 0.58 J/m² for this one", "BaAgSb ends, before relaxing and in one cell of its face, in Ag, Sb at 1.4 Å, Ba₂ at 2.8 Å", "Bi ends, before relaxing and in one cell of its face, in Bi₂, Bi₂ at 3.4 Å"], "other_endings": [], "bonding": "shortest distance across 2.94 Å (Bi–Ag, the film's atom first); contacts within 1.17 times their covalent radii and 0.7 Å of both atoms' shortest: Bi–Ag 6.7 per nm² at 2.94–3.16 Å", "structure": {"cell_A": [[4.844, 0.0, 0.0], [0.0, 9.208, 0.0], [0.0, 0.0, 51.2]], "symbols": "Ag Sb Ba Ba Ag Sb Ag Sb Ba Ba Ag Sb Ag Sb Ba Ba Ag Sb Ag Sb Ba Ba Ag Sb Ag Sb Ba Ba Ag Sb Ag Sb Ba Ba Sb Ag Bi Bi Bi Bi Bi Bi Bi Bi Bi Bi Bi Bi Bi Bi Bi Bi", "substrate_atoms": 36, "positions_from_the_learned_potential_A": [[2.42, 6.9, 6.83], [0.0, 6.9, 7.89], [2.43, 9.2, 9.38], [2.42, 4.61, 9.38], [0.0, 6.91, 10.7], [0.0, 2.3, 10.63], [2.43, 2.3, 12.12], [2.42, 6.91, 12.1], [0.0, 0.0, 13.5], [0.0, 4.6, 13.5], [2.42, 6.91, 14.9], [2.42, 2.3, 14.9], [0.0, 2.3, 16.3], [0.0, 6.91, 16.3], [2.42, 0.0, 17.69], [2.42, 4.6, 17.69], [4.84, 6.91, 19.09], [4.84, 2.3, 19.09], [2.42, 2.3, 20.49], [2.42, 6.91, 20.49], [0.0, 0.0, 21.89], [0.0, 4.6, 21.89], [2.42, 6.91, 23.29], [2.42, 2.3, 23.29], [0.0, 2.3, 24.69], [0.0, 6.91, 24.69], [2.42, 0.0, 26.09], [2.42, 4.6, 26.09], [4.84, 6.91, 27.49], [0.0, 2.31, 27.46], [2.43, 2.3, 28.78], [2.42, 6.92, 28.94], [4.84, 9.19, 30.31], [4.83, 4.64, 30.3], [2.43, 2.31, 31.5], [0.04, 2.32, 32.89], [3.28, 2.39, 44.37], [0.44, 4.69, 44.35], [0.78, 4.7, 41.31], [2.82, 2.4, 41.31], [3.4, 6.92, 37.76], [0.64, 4.65, 37.78], [1.0, 4.66, 34.71], [2.97, 2.32, 35.04], [3.28, 6.99, 44.37], [0.44, 0.09, 44.35], [0.78, 0.09, 41.31], [2.82, 7.0, 41.31], [3.51, 2.32, 38.03], [0.64, 9.19, 37.78], [1.0, 9.18, 34.72], [3.12, 6.92, 34.68]], "relaxed_positions_A": [[2.42, 6.9, 6.83], [0.0, 6.9, 7.89], [2.43, 9.2, 9.38], [2.42, 4.61, 9.38], [0.0, 6.91, 10.7], [0.0, 2.3, 10.63], [2.43, 2.3, 12.12], [2.42, 6.91, 12.1], [0.0, 0.0, 13.5], [0.0, 4.6, 13.5], [2.42, 6.91, 14.9], [2.42, 2.3, 14.9], [0.0, 2.3, 16.3], [0.0, 6.91, 16.3], [2.42, 0.0, 17.69], [2.42, 4.6, 17.69], [4.84, 6.91, 19.09], [4.84, 2.3, 19.09], [2.42, 2.3, 20.49], [2.42, 6.91, 20.49], [0.0, 0.0, 21.89], [0.0, 4.6, 21.89], [2.42, 6.91, 23.29], [2.42, 2.3, 23.29], [0.0, 2.3, 24.69], [0.0, 6.91, 24.69], [2.42, 0.0, 26.09], [2.42, 4.6, 26.09], [4.85, 6.91, 27.49], [0.01, 2.3, 27.48], [2.43, 2.3, 28.78], [2.43, 6.91, 28.93], [4.86, 9.16, 30.29], [4.86, 4.66, 30.28], [2.43, 2.31, 31.51], [0.02, 2.31, 32.81], [3.38, 2.33, 44.35], [0.54, 4.63, 44.33], [0.88, 4.63, 41.29], [2.92, 2.33, 41.28], [3.4, 6.93, 37.89], [0.6, 4.63, 37.79], [0.96, 4.67, 34.69], [2.92, 2.32, 35.02], [3.38, 6.93, 44.35], [0.54, 0.02, 44.33], [0.88, 0.03, 41.29], [2.92, 6.94, 41.28], [3.42, 2.32, 38.04], [0.6, 9.23, 37.79], [0.96, 9.19, 34.69], [3.03, 6.93, 34.79]], "largest_force_eV_per_A": 0.032}, "notes_on_the_results": {"warnings": ["The Fermi level has reached r²SCAN's own valence band, whose carriers hold it back, so the barriers are less sure. The edges are read just behind the relaxed atoms.", "A negative barrier's size isn't reliable, since the edges were corrected after the charge had settled, and the k-mesh misses the band's extremum. It means that there is little or no barrier, and that the other is about the gap.", "Bi has few states at its Fermi level, which its faces, strain or doping can therefore move, and it's calculated without spin–orbit coupling. On this k-mesh its slab shows a gap of 0.15 eV, within which that level is unsure, and the standard errors allow half of it."]}, "run_times": ["structure search with the learned potential PET-MAD and D3 (52 atoms): 118 s on 16 vCPUs (AMD EPYC).", "r²SCAN+rVV10 potentials and edges of a bulk crystal in our DFT code (6 atoms): 6 s on 16 vCPUs (AMD EPYC).", "HSE06 band edges of a bulk crystal in our DFT code (6 atoms): 11 s on 16 vCPUs (AMD EPYC).", "r²SCAN+rVV10 relaxation of a slab in our DFT code, 3 runs (16 to 52 atoms): 42 to 163 s each on 16 vCPUs (Intel Xeon).", "r²SCAN+rVV10 single point of a slab in our DFT code (52 atoms): 234 s on 60 vCPUs (Intel Xeon).", "r²SCAN+rVV10 single point of a slab in our DFT code, 2 runs (16 to 36 atoms): 66 to 149 s each on 16 vCPUs (Intel Xeon)."]}